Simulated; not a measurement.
{"formula": "AgInGa4Te8", "space_group": "C2", "property": "second-order optical susceptibility", "method": {"name": "r²SCAN perturbation theory to third order, for the electrons at low frequency with the ions held, on the structure from r²SCAN+rVV10", "program": "The DFT code, with our own scripts for the figures over directions", "known_error": "The error of these figures isn't known, since our tests against measurement counted no such run."}, "notes": ["The response has local fields but no excitons, and keeps r²SCAN's own gap, which is about 0.6 eV on its k-mesh, though a mesh can miss the band edges.", "The values leave out spin–orbit coupling.", "The remaining notes are on the crystal's structure and ground state.", "r²SCAN+rVV10 puts Cu's and Ag's filled d levels too high, so such a compound's gap is typically 0.6 to 1.1 eV too narrow, and can close.", "With spin–orbit coupling a gap in r²SCAN+rVV10 is usually too narrow, so it needn't be nearer the real one than the gap without."], "caution": "Some of these results are doubtful; see the notes after them.", "structure": {"cell": {"a": 8.652, "b": 11.828, "c": 8.65, "beta": 90.25}, "sites": [["Ag", "2a", 0, 0, 0], ["In", "2b", 0, 0.5052, 0.5], ["Ga", "2a", 0, 0.5145, 0], ["Ga", "2b", 0, 0.99, 0.5], ["Ga", "4c", 0.2379, 0.7528, 0.2463], ["Te", "4c", 0.0079, 0.366, 0.2352], ["Te", "4c", 0.0204, 0.8635, 0.7429], ["Te", "4c", 0.2319, 0.1395, 0.4861], ["Te", "4c", 0.2452, 0.6398, 0.9879]], "relaxed_in": "r²SCAN+rVV10", "starting_structure": "a guess, made by putting other elements into another crystal's structure, and relaxing or resizing it with learned potentials"}, "values": {"powder_d_pm_per_V": null, "largest_d_with_pump_and_harmonic_polarised_alike_pm_per_V": null}, "ground_state": {"method": "r²SCAN+rVV10", "program": "dft", "energy_above_hull_meV_per_atom": 0, "magnetic_order": "none"}, "notes_on_the_results": {"notes": ["This run failed a check, so its figures are only in these notes, as calculated, and aren't given as values. In r²SCAN+rVV10 the least direct gap is only 0.57 eV, under our limit of 0.7 eV, below which a response of third order depends strongly on the gap, and may not be converged.", "d = χ⁽²⁾/2 in pm/V, with x, y and z along a, b and c: d₁₆ = +128, d₂₃ = −128, d₁₄ = −27.3, d₂₂ = +15.1, and symmetry gives the rest.", "Kurtz and Perry's root mean square over orientations, as for a powder, is 111 pm/V. With the pump and its harmonic polarised alike, d reaches 154 pm/V, at θ = 85° from z and φ = 144° from x.", "The electrons' refractive index at low frequency is 3.078 for light polarised at θ = 6° from z and φ = 180° from x; 3.120 at θ = 84° from z and φ = 0° from x; 3.122 along b (x lies along a, and z is normal to a and b). Miller's ratio, the powder's d over the cube of the mean susceptibility of 8.65, is 0.171 pm/V. The run bounds its own numerical error at 0.40 pm/V in an entry of d."]}, "run_times": {"this_property": ["r²SCAN DFPT Raman tensors and χ⁽²⁾ with their ground state (14 atoms, 48 k-points, 7×7×7 k-mesh for the density and further k-points of its own for the field's response): 86 min on 16 vCPUs (Intel Xeon)."]}}